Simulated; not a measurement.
{"formula": "Fr2Te2Se3", "space_group": "C2/m", "property": "plasma frequency and Fermi velocity", "method": {"name": "r²SCAN+rVV10", "program": "The DFT code and BoltzTraP2 26.3.1", "known_error": "In our tests on 28 metals, its plasma frequencies missed the measured ones by 13% in the median and were mostly too high, most of all in the magnets Fe and FeSn, at 1.7 and 2.6 times the measured."}, "notes": ["The remaining notes are on the crystal's structure and ground state.", "Nearly all the compounds of Fr from which the hull is built are copies of like elements' compounds, so a missing competing phase is likelier than usual."], "caution": "Some of these results are doubtful; see the notes after them.", "structure": {"cell": {"a": 13.769, "b": 5.459, "c": 7.334, "beta": 73.4}, "sites": [["Fr", "4i", 0.3962, 0, 0.7806], ["Te", "4i", 0.146, 0, 0.6472], ["Se", "2a", 0, 0, 0], ["Se", "4i", 0.3114, 0, 0.3129]], "relaxed_in": "r²SCAN+rVV10", "starting_structure": "a guess, made by putting other elements into another crystal's structure, with its cell estimated from like compounds, by learned potentials and a fit to DFT's volumes"}, "values": {"plasma_frequency_eV": null, "rms_fermi_velocity_1e5_m_per_s": null, "resistivity_times_mean_free_path_1e-16_ohm_m2": null}, "ground_state": {"method": "r²SCAN+rVV10", "program": "dft", "energy_above_hull_meV_per_atom": 45, "magnetic_order": "none"}, "notes_on_the_results": {"notes": ["The sums over the Fermi surface are at 300 K, without spin–orbit coupling. The plasma frequency is Drude's, unscreened. All electrons are taken to have one mean free path λ, which isn't calculated. Correlations that make electrons heavier are left out. The figures below failed a check, so they are only a guide, and aren't given as values.", "The plasma frequency is 1.86 eV along b, 0.71 at 24° from [10−1] and 0.17 at 11° from [101], with a root mean square of 1.15. The root-mean-square velocity is 4.48 × 10⁵ m/s. On their own k-mesh, these sums have 0.095 states per eV and atom at the Fermi level.", "The resistivity times λ is 92.1 × 10⁻¹⁶ Ω m² along b, 339 at 23° from [10−1] and 3300 at 12° from [101], with a harmonic mean of 213. A product of over 999 isn't given as a value, since it is only rough, and the k-mesh's noise can make it far too low.", "These figures aren't quite converged: between the two densest k-meshes that were used, the lowest, the middle and the highest plasma frequency differ by 0.01, 0.04 and 0.07 eV, and their root mean square by 4%.", "A plasma frequency under 0.2 eV may be mostly the k-mesh's noise.", "These figures fail our check of the slopes at some points, where the interpolated ones are about 16% too shallow.", "The remaining notes are on the crystal's structure and ground state.", "The crystal's relaxation moved far from the starting structure.", "The ground state's bands, in r²SCAN+rVV10, touch or overlap only slightly, and that functional can close a real gap."]}, "run_times": {"this_property": ["r²SCAN+rVV10 single point with band energies, 16 runs (7 atoms, 200 k-points): from 31 s (bands at 216 k-points) to 6.7 min (bands at 2,336 k-points) on 16 vCPUs (Intel Xeon), summing to 42 min.", "BoltzTraP2, band interpolation and Boltzmann transport, 4 runs (7 atoms, 3 bands): from 3 s (86 irreducible k-points) to 11 s (1,507 irreducible k-points) on 4 vCPUs (AMD EPYC), summing to 23 s.", "BoltzTraP2, band interpolation and Boltzmann transport, 2 runs (7 atoms, 3 bands): 51 s (4,672 irreducible k-points) and 9.0 min (13,301 irreducible k-points) on 32 vCPUs.", "Together these used 17 vCPU-hours."]}}